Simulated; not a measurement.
{"capacitor": "A film of monoclinic (P2₁/c) Hf₀.₅Zr₀.₅O₂ (001), 8 cation planes thick, at the polar bulk's lattice, between N-ended TiN(111) electrodes", "model": "It's a periodic stack at 0 K, which starts as one domain with abrupt, coherent interfaces, though the search may move their outermost anions. One slab of the electrode joins the film's top to the next image's bottom, which shorts the capacitor. The cell's area is 79.2 Å², each plane has 6 of the film's cations, and the electrodes are strained onto it. The alloy is one ordered arrangement, with the same composition in every layer, so its gap can differ from a random alloy's. Below, the bulk is a crystal that is held at the film's lattice in the plane, and relaxed across it. Unless a change is named, the film starts stoichiometric, with each face ending in half of a plane of O, one for each outermost cation. Its twofold axis lies in the plane, along the polar bulk's long axis, and is listed first. Polarisation is counted from the cubic fluorite's, with every O kept between its two planes of cations.", "method": "Plane-wave PAW DFT in VASP 6.6.1 at 520 eV, with 2 irreducible k-points, Gaussian smearing of 0.15 eV and no spin. For each face the learned potential PET-MAD proposed structures, from a basin-hopping search of the registry and the outermost atoms' places, at one orientation of the electrode. Where it found several low ones, they were ranked by three DFT steps each, in a film of 6 cation planes whose middle was held as in the bulk. The whole stack's atoms and its third cell vector were then relaxed in r²SCAN+rVV10, with PET-MAD proposing the steps. Every other method is a single point on that structure. A barrier is the distance from the Fermi level to the film's band edge, extrapolated to its outermost cations along the straight line of the electrostatic potential at its middle's atoms, whose slope is the field. In a polar (001) fluorite that line is fitted with a tail from each face, which falls to 31% a plane, so its field is the one that the middle would have without the faces' distortions. r²SCAN+rVV10's edges are those of a crystal that repeats the film's middle, on a Γ-centred mesh and without spin–orbit coupling. Each other method's edges are those, moved by its difference from r²SCAN+rVV10 in the bulk. r²SCAN+rVV10, PBEsol, LDA and RPBE, whose gaps are too small, are each self-consistent in the whole stack. The values with HSE06's edges keep r²SCAN+rVV10's potential and Fermi level in the stack. The polarisation is the Berry phase of the crystal that repeats the middle, and the displacement field adds the electrons' response to the film's field, by PBEsol's optical permittivity. A layer's offset is null where it lacks a fifth or more of the bulk's anions. A contact is a pair within 1.2 times the sum of its covalent radii, and isn't a bond where anions lie between two metals.", "known_errors": "These ideal interfaces miss our marks against measured ones, which are rough, oxidised and full of defects. Our 52 barriers with HSE06's edges are a mean of 0.6 eV (28%) off, counting three that we couldn't calculate as wholly wrong, and their changes between electrodes 0.47 eV (94%), with 71% of signs right. In GaN the Fermi level always came out too near the valence band, by up to 1.2 eV. In our own tests, HSE06 in the whole stack differed from its edges alone by a mean of 0.15 eV, and by up to 0.7 (25%). An electrode twice as thick moved two stacks' barriers by up to 0.07 eV (3%), and Quantum ESPRESSO matched VASP's PBEsol barriers to a mean of 0.01 eV (under 1%). These energies have no measured values to be checked against. Faces of nearly the same energy can have very different barriers, and the search can miss a lower one. Between HfO₂, Hf₀.₅Zr₀.₅O₂ and ZrO₂ on one electrode, beyond the usual shift between those films, 30% of the barriers differed by over 0.25 eV (14% of their mean), and the worst by 2.5 eV, which can reverse the change on switching. So such a difference may come from the face that was found, and not from the film or electrode.", "numerical_checks": "The relaxation took 5 DFT points, and left a largest force of 0.014 eV/Å. A single point with spin ended with no moment over 0.05 µB. A finer k-mesh moves PBEsol's barriers by up to 0.025 eV (0.7% of its gap), and the voltage across the film from 0.114 to 0.113 V (by 0%).", "the_film's_bulk": {"lattice": "held at the film's in the plane", "atoms_in_its_cell": 12, "that_cell's_r²SCAN+rVV10_edges_A": [5.245, 5.035, 5.249], "angles_deg": [98.6, 90.1, 90.0], "gaps_eV": {"r²SCAN+rVV10": 4.38, "PBEsol": 3.82, "LDA": 3.76, "RPBE": 3.95, "TASK": 5.17, "HSE06": 5.48}, "the_polar_phase's_r²SCAN+rVV10_polarisation_across_the_film_uC_per_cm2": 54.7, "its_PBEsol_optical_permittivity": 5.22}, "the_electrodes": {"crystal": "rock-salt TiN", "face": "N-ended TiN(111)", "r²SCAN+rVV10_bulk_a_b_c_A": [4.222, 4.222, 4.222], "principal_strains_to_fit_the_film_percent": [1.4, 1.2], "atomic_planes": 11, "atoms_in_its_first_plane": {"N": 10}}, "against_the_polar_film": {"about": "Both capacitors have the same atoms and the polar bulk's lattice in the plane, and each has its own lowest interfaces.", "this_film": "It stays monoclinic.", "the_polar_film": "It stays polar, with 126% of the bulk's polarisation across its middle.", "energy_over_the_polar_capacitor_meV_per_formula_unit": {"r²SCAN+rVV10": 8.0, "PBEsol": -19.0, "LDA": 29.0, "RPBE": -158.0, "the_methods_agree_in_sign": "no", "PBEsol_on_a_finer_k-mesh": -20.0}, "the_same_for_the_bulk_crystals_in_that_plane_meV_per_formula_unit": {"r²SCAN+rVV10": -34.0, "PBEsol": -49.0, "LDA": -41.0, "RPBE": -74.0}, "what_the_two_interfaces_and_the_field_add_to_that_difference_J_per_m2": {"r²SCAN+rVV10": 0.41, "PBEsol": 0.29, "LDA": 0.68, "RPBE": -0.82}}, "the_film": {"outcome": "It stays monoclinic.", "between_the_outermost_cation_planes_A": 18.82, "barriers_at_the_bottom_and_top_eV": {"HSE06's edges on r²SCAN+rVV10's line-up": {"for_electrons": [2.23, 2.35], "for_holes": [3.21, 3.1]}, "r²SCAN+rVV10": {"for_electrons": [1.84, 1.95], "for_holes": [2.49, 2.38]}, "PBEsol": {"for_electrons": [1.58, 1.69], "for_holes": [2.19, 2.08]}, "LDA": {"for_electrons": [1.54, 1.65], "for_holes": [2.18, 2.07]}, "RPBE": {"for_electrons": [1.65, 1.77], "for_holes": [2.26, 2.14]}, "PBEsol_on_a_finer_k-mesh": {"for_electrons": [1.6, 1.72], "for_holes": [2.17, 2.06]}}, "upward_field_in_the_film_MV_per_cm": {"r²SCAN+rVV10": 0.6, "PBEsol": 0.6, "LDA": 0.6, "RPBE": 0.6}, "r²SCAN+rVV10_in_the_middle": {"upward_polarisation_of_its_structure_at_no_field_uC_per_cm2": 0.3, "upward_displacement_field_uC_per_cm2": 0.6, "strain_across_the_film_percent": 0.6}, "r²SCAN+rVV10_cation_planes_from_the_bottom": {"height_A": [0.0, 2.81, 5.43, 8.05, 10.66, 13.28, 15.89, 18.82], "cations'_offset_above_their_layer's_anions_A": [null, 0.04, 0.0, 0.0, 0.0, 0.0, -0.05, null], "that_offset_in_the_bulk_A": [0.0, 0.0, 0.0, 0.0, 0.0, 0.0, 0.0, 0.0], "states_at_the_Fermi_level_per_eV_and_cation": [0.0035, 4.7e-05, 2.8e-06, 1.4e-07, 1.8e-07, 2.9e-06, 4.8e-05, 0.0064], "nearest_phase_of_each_pair_of_neighbouring_layers": ["monoclinic", "monoclinic", "monoclinic", "monoclinic", "monoclinic", "monoclinic", "monoclinic, but distorted"], "cations'_mean_Bader_charge_e": [2.61, 2.65, 2.66, 2.66, 2.66, 2.66, 2.65, 2.6]}, "r²SCAN+rVV10_interfaces": {"bottom": {"outermost_cations_to_the_electrode's_first_plane_A": 3.04, "that_plane's_buckling_A": 0.3, "outermost_non-metals'_heights_beyond_those_cations_A": {"O": [0.45, 0.55, 0.56, 0.84, 0.86, 0.86]}, "contacts_from_the_film_to_the_electrode": [{"pair": "O–Ti", "per_nm2": 3.8, "shortest_and_mean_A": [1.86, 1.96]}, {"pair": "Hf–N", "per_nm2": 3.8, "shortest_and_mean_A": [2.18, 2.47]}, {"pair": "Hf–Ti", "per_nm2": 8.8, "shortest_and_mean_A": [2.98, 3.49]}, {"pair": "Zr–Ti", "per_nm2": 2.5, "shortest_and_mean_A": [3.16, 3.42]}], "the_film_is_reconstructed_here": "Its outermost cations lie up to 1.5 Å from the bulk's sites, and its atoms under the outermost cations lie up to 0.8 Å from the bulk's sites.", "Bader_charge_of_the_electrode's_nearer_half_e_per_nm2": -0.2, "outermost_non-metals'_mean_Bader_charges_e": {"O": -1.27}, "search": "PET-MAD relaxed 192 structures, and DFT tried 4. In J/m² over the chosen one they had 0.00, 0.10, 0.14, 0.12 in r²SCAN+rVV10, roughly, and 0.00, 0.06, 0.06, 0.06 on PET-MAD."}, "top": {"outermost_cations_to_the_electrode's_first_plane_A": 3.42, "that_plane's_buckling_A": 0.16, "outermost_non-metals'_heights_beyond_those_cations_A": {"O": [0.29, 0.34, 0.69, 0.84, 0.88, 1.01]}, "contacts_from_the_film_to_the_electrode": [{"pair": "O–Ti", "per_nm2": 2.5, "shortest_and_mean_A": [1.77, 1.86]}, {"pair": "Hf–N", "per_nm2": 3.8, "shortest_and_mean_A": [2.14, 2.27]}, {"pair": "Hf–Ti", "per_nm2": 5.0, "shortest_and_mean_A": [3.01, 3.28]}, {"pair": "Zr–Ti", "per_nm2": 2.5, "shortest_and_mean_A": [3.54, 3.58]}], "the_film_is_reconstructed_here": "Its outermost cations lie up to 3.0 Å from the bulk's sites, and its atoms under the outermost cations lie up to 1.6 Å from the bulk's sites.", "Bader_charge_of_the_electrode's_nearer_half_e_per_nm2": -0.23, "outermost_non-metals'_mean_Bader_charges_e": {"O": -1.27}, "search": "PET-MAD relaxed 192 structures, and DFT tried 4. In J/m² over the chosen one they had 0.00, 0.03, 0.13, 0.15 in r²SCAN+rVV10, roughly, and 0.00, 0.10, 0.13, 0.15 on PET-MAD."}}, "r²SCAN+rVV10_structure": {"formula": "O96Hf24Zr24N60Ti50", "cell_A": [[5.245, 0.0, 0.0], [0.005, 15.105, 0.0], [-1.906, -3.924, 37.055]], "only_these_atoms_are_printed": "those from 0.7 Å inside the outermost cations' planes to 3.7 Å outside", "atoms_x_y_z_A": "N 2.96 11.88 -3.17; N 2.98 14.80 -3.16; N 0.21 7.23 -3.16; N 2.90 5.69 -3.14; N 0.31 13.36 -3.09; N 2.86 8.72 -3.02; N 2.87 2.67 -2.96; N 0.30 4.19 -2.93; N 0.36 1.01 -2.93; N 0.15 10.30 -2.87; Ti 2.03 10.37 -2.58; Ti 4.58 2.61 -2.22; Hf 5.23 14.49 -1.26; O 4.12 1.06 -0.86; O 1.53 6.46 -0.86; O 1.83 10.99 -0.84; O 4.39 3.56 -0.56; O 4.36 12.80 -0.55; O 4.12 8.72 -0.45; O 1.59 14.16 -0.12; Hf 0.04 10.24 0.00; Hf 0.38 5.14 0.02; Zr 2.73 7.51 0.33; Zr 2.62 12.51 0.36; Zr 3.10 2.22 0.54; O 1.77 3.89 0.66; Zr 2.42 12.44 18.21; Zr 2.16 2.42 18.34; Zr 2.47 7.73 18.41; Hf 5.15 9.84 18.56; Hf 4.89 14.76 18.66; O 0.98 11.43 19.12; O 0.78 1.15 19.17; O 3.51 6.45 19.45; O 0.80 8.14 19.52; O 3.59 9.09 19.66; O 3.73 13.28 19.70; O 3.21 3.24 19.83; Hf 4.49 7.60 20.75; Ti 3.65 12.56 21.53; Ti 3.58 3.32 21.56; N 0.20 3.36 22.15; N 2.78 10.93 22.15; N 0.18 12.42 22.18; N 0.15 9.29 22.24; N 2.74 1.78 22.28; N 2.76 4.90 22.29; N 0.14 6.41 22.29; N 2.75 13.95 22.31; N 0.12 0.31 22.31; N 2.91 7.85 22.31"}}, "notes_on_the_results": {"doubts": ["In this stack, the bottom electrode's plane 2, counted from the film, rearranged, with atoms 0.6 Å (rms) from its crystal's sites.", "In this stack, the top electrode's plane 2, counted from the film, rearranged, with atoms 0.6 Å (rms) from its crystal's sites.", "In the capacitor that it's compared with, the bottom electrode's plane 2, counted from the film, rearranged, with atoms 0.8 Å (rms) from its crystal's sites."]}, "run_times": ["r²SCAN+rVV10 relaxation of the film's bulk crystal in VASP, 2 runs (12 atoms): 974 to 2,274 s each on 32 vCPUs (AMD EPYC).", "r²SCAN+rVV10, PBEsol, LDA, RPBE, TASK band edges of the film's bulk crystal in VASP, 2 runs (12 atoms): 110 to 133 s each on 32 vCPUs (AMD EPYC).", "HSE06 band edges of the film's bulk crystal in VASP, 2 runs (12 atoms): 2,856 to 3,068 s each on 32 vCPUs (AMD EPYC).", "r²SCAN+rVV10 Berry phases and PBEsol optical permittivity of the film's bulk crystal in VASP (12 atoms): 1,084 s on 32 vCPUs (AMD EPYC).", "r²SCAN+rVV10 relaxation of an electrode's bulk crystal in VASP (8 atoms): 752 s on 16 vCPUs (AMD EPYC).", "search for an interface's structure with the learned potential PET-MAD, 4 runs (182 atoms): 984 to 1,775 s each on 32 vCPUs (AMD EPYC, Intel Xeon).", "first relaxation of a capacitor with the learned potential PET-MAD, 16 runs (218 to 254 atoms): 18 to 29 s each on 8 vCPUs (AMD EPYC, Intel Xeon).", "r²SCAN+rVV10 relaxation of a capacitor in VASP, with steps from PET-MAD, 16 runs (218 to 254 atoms): 4,741 to 11,837 s each on 32 vCPUs (AMD EPYC, Intel Xeon).", "r²SCAN+rVV10 single point of a capacitor in VASP, with Bader charges by critic2, 2 runs (254 atoms): 3,697 to 5,541 s each on 32 vCPUs (AMD EPYC).", "PBEsol, LDA, RPBE single points of a capacitor in VASP, 2 runs (254 atoms): 3,204 to 4,487 s each on 32 vCPUs (AMD EPYC, Intel Xeon).", "PBEsol single point of a capacitor in VASP, 2 runs (254 atoms): 4,820 to 18,772 s each on 32 vCPUs (AMD EPYC).", "r²SCAN+rVV10 single point of a capacitor with spin in VASP, 2 runs (254 atoms): 8,264 to 17,125 s each on 32 vCPUs (AMD EPYC).", "single points of a capacitor in VASP, with no result: 10,723 s on 32 vCPUs (AMD EPYC).", "r²SCAN+rVV10 band edges and Berry phase of a crystal that repeats the film's middle in VASP, 2 runs (12 atoms): 86 to 99 s each on 32 vCPUs (AMD EPYC).", "TASK single point of a capacitor in VASP (254 atoms): 4,922 s on 32 vCPUs (Intel Xeon)."]}